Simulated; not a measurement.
{"series": "Adsorption of Hf(OtBu)4 on TiN(111)", "what_changes": "how the surface is ended", "about": "These values are gathered from the members' own records, and the series may have further members that aren't given here. A pair of members is compared in the methods that have both. The methods disagree on it if two put it in opposite orders, each by more than any stated margin, and it's otherwise too close to tell if one is within that margin. Signs are counted likewise. A percentage is null where the mean size is within the margin. Agreement between methods doesn't show that they're right.", "quantities": [{"quantity": "adsorption energy, in eV", "methods_and_checks": ["Plane-wave PAW DFT, with one adsorbate in a periodic slab's cell. A learned potential proposed the poses, r²SCAN+rVV10 relaxed the best, and the other functionals took its lowest structure, which they relaxed again on metals and left as it was elsewhere, so another form may be lower in them. Each value is for the lowest structure found in which the adsorbate stays whole, counted from the clean slab and the free adsorbate, and is negative for binding. A member that reacted in every start, or in effect in its lowest structure, is missing. Reactions weren't searched for and no barrier was calculated, so a member with no remark on a lower product may be only metastable too. Members can also differ in their cell, as each one's coverage shows, and unlike surfaces in their slab's thickness and in how fully they're ended."], "members": [{"member": "TiN(111), with a full layer of NH in the places of the next N", "note": "0.7 per nm²; no bond to the surface; its class is unchecked against measurements", "r²SCAN+rVV10": -1.07, "rev-vdW-DF2": -0.89, "vdW-DF2": -0.95}, {"member": "TiN(111), with a full layer of O in the places of the next N", "note": "0.7 per nm²; O bonded to the surface's Ti at 2.01 Å, with 3 Ti–N bonds of the slab opened; its class is unchecked against measurements", "r²SCAN+rVV10": -1.51, "rev-vdW-DF2": -1.21, "vdW-DF2": -1.88}, {"member": "TiN(111), with a full layer of O in the places of the next N, and H on one O in three", "note": "0.6 per nm²; Hf bonded to the surface's O at 2.32 Å, hydrogen-bonded; the search also met a lower product of a reaction, at -2.34 eV in r²SCAN+rVV10; its class is unchecked against measurements", "r²SCAN+rVV10": -1.73, "rev-vdW-DF2": -1.28, "vdW-DF2": -0.96}], "agreement": {"margin": 0.05, "all methods": {"on_each_member's_sign": {"agree": 3, "disagree": 0}, "on_each_pair's_order": {"agree": 1, "disagree": 1, "too_close_to_tell": 1}}, "rev-vdW-DF2 against r²SCAN+rVV10": {"on_each_member's_sign": {"agree": 3, "disagree": 0}, "on_each_pair's_order": {"agree": 3, "disagree": 0}, "mean_difference": 0.31, "mean_absolute_difference_as_percent_of_the_mean_size": 21.6, "mean_absolute_difference_in_changes_between_members_as_percent_of_their_mean_size": 40.9}, "vdW-DF2 against r²SCAN+rVV10": {"on_each_member's_sign": {"agree": 3, "disagree": 0}, "on_each_pair's_order": {"agree": 1, "disagree": 1, "too_close_to_tell": 1}, "mean_difference": 0.173, "mean_absolute_difference_as_percent_of_the_mean_size": 29.2, "mean_absolute_difference_in_changes_between_members_as_percent_of_their_mean_size": 172.7}}}]}